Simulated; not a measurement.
{"series": "Adsorption of fluorinating gases on amorphous HfO₂ with 6.7 F per nm²", "what_changes": "the gas", "about": "These values are gathered from the members' own records, and the series may have further members that aren't given here. A pair of members is compared in the methods that have both. The methods disagree on it if two put it in opposite orders, each by more than any stated margin, and it's otherwise too close to tell if one is within that margin. Signs are counted likewise. A percentage is null where the mean size is within the margin. Agreement between methods doesn't show that they're right.", "quantities": [{"quantity": "adsorption energy, in eV", "methods_and_checks": ["Plane-wave PAW DFT, with one adsorbate in a periodic slab's cell. A learned potential proposed the poses, r²SCAN+rVV10 relaxed the best, and the other functionals took its lowest structure, which they relaxed again on metals and left as it was elsewhere, so another form may be lower in them. Each value is for the lowest structure found in which the adsorbate stays whole, counted from the clean slab and the free adsorbate, and is negative for binding. A member that reacted in every start, or in effect in its lowest structure, is missing. Reactions weren't searched for and no barrier was calculated, so a member with no remark on a lower product may be only metastable too. Members can also differ in their cell, as each one's coverage shows, and unlike surfaces in their slab's thickness and in how fully they're ended."], "members": [{"member": "HF", "note": "0.8 per nm²; F bonded to the surface's Hf at 2.19 Å, hydrogen-bonded, with 1 Hf–F bond of the slab opened, reaching below the outermost atoms; counted from a metastable form of the clean slab; the search also met a lower product of a reaction, at -1.53 eV in r²SCAN+rVV10; its class is unchecked against measurements", "r²SCAN+rVV10": -1.16, "rev-vdW-DF2": -0.99, "RPBE-D3": -0.84, "HSE06-D3": -1.06, "ωB97M-V": -1.03}, {"member": "F2", "note": "0.8 per nm²; F bonded to the surface's Hf at 2.25 Å, with 1 F–F bond much stretched, reaching below the outermost atoms; counted from a metastable form of the clean slab; the search also met a lower product of a reaction, at -4.02 eV in r²SCAN+rVV10; its class is unchecked against measurements; its own record has a doubt", "r²SCAN+rVV10": -0.5, "rev-vdW-DF2": -0.55, "RPBE-D3": -0.3, "HSE06-D3": 0.21, "ωB97M-V": 0.49}, {"member": "NF3", "note": "0.8 per nm²; N bonded to the surface's Hf at 2.67 Å, reaching below the outermost atoms; counted from a metastable form of the clean slab; the search also met a lower product of a reaction, at -5.13 eV in r²SCAN+rVV10; its class is unchecked against measurements", "r²SCAN+rVV10": -0.53, "rev-vdW-DF2": -0.35, "RPBE-D3": -0.22, "HSE06-D3": -0.4, "ωB97M-V": -0.52}, {"member": "SF6", "note": "0.8 per nm²; F partly bonded to the surface's Hf at 2.77 Å, reaching below the outermost atoms; counted from a metastable form of the clean slab; its class is unchecked against measurements", "r²SCAN+rVV10": -0.54, "rev-vdW-DF2": -0.36, "RPBE-D3": -0.33, "HSE06-D3": -0.5, "ωB97M-V": -0.54}, {"member": "ClF3", "note": "0.8 per nm²; F bonded to the surface's Hf at 2.14 Å, with 1 Cl–F bond much stretched, reaching below the outermost atoms; counted from a metastable form of the clean slab; the search also met a lower product of a reaction, at -2.83 eV in r²SCAN+rVV10; its class is unchecked against measurements; its own record has a doubt", "r²SCAN+rVV10": -1.2, "rev-vdW-DF2": -1.03, "RPBE-D3": -0.74, "HSE06-D3": -0.91, "ωB97M-V": -0.85}, {"member": "XeF2", "note": "0.8 per nm²; F bonded to the surface's Hf at 2.19 Å; counted from a metastable form of the clean slab; the search also met a lower product of a reaction, at -2.54 eV in r²SCAN+rVV10; its class is unchecked against measurements", "r²SCAN+rVV10": -1.12, "rev-vdW-DF2": -0.91, "RPBE-D3": -0.76, "HSE06-D3": -1.06, "ωB97M-V": -1.15}], "agreement": {"margin": 0.05, "all methods": {"on_each_member's_sign": {"agree": 5, "disagree": 1}, "on_each_pair's_order": {"agree": 9, "disagree": 4, "too_close_to_tell": 2}}, "rev-vdW-DF2 against r²SCAN+rVV10": {"on_each_member's_sign": {"agree": 6, "disagree": 0}, "on_each_pair's_order": {"agree": 10, "disagree": 0, "too_close_to_tell": 5}, "mean_difference": 0.143, "mean_absolute_difference_as_percent_of_the_mean_size": 19.0, "mean_absolute_difference_in_changes_between_members_as_percent_of_their_mean_size": 22.4}, "RPBE-D3 against r²SCAN+rVV10": {"on_each_member's_sign": {"agree": 6, "disagree": 0}, "on_each_pair's_order": {"agree": 9, "disagree": 0, "too_close_to_tell": 6}, "mean_difference": 0.31, "mean_absolute_difference_as_percent_of_the_mean_size": 36.8, "mean_absolute_difference_in_changes_between_members_as_percent_of_their_mean_size": 29.5}, "HSE06-D3 against r²SCAN+rVV10": {"on_each_member's_sign": {"agree": 5, "disagree": 1}, "on_each_pair's_order": {"agree": 9, "disagree": 1, "too_close_to_tell": 5}, "mean_difference": 0.222, "mean_absolute_difference_as_percent_of_the_mean_size": 26.3, "mean_absolute_difference_in_changes_between_members_as_percent_of_their_mean_size": 68.2}, "ωB97M-V against r²SCAN+rVV10": {"on_each_member's_sign": {"agree": 5, "disagree": 1}, "on_each_pair's_order": {"agree": 9, "disagree": 1, "too_close_to_tell": 5}, "mean_difference": 0.242, "mean_absolute_difference_as_percent_of_the_mean_size": 29.9, "mean_absolute_difference_in_changes_between_members_as_percent_of_their_mean_size": 105.0}}}]}